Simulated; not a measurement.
{"material": "I4/mcm TiSb₂(101) on Pnma YF₃(010)", "family": "metals on semiconductors and insulators", "design": {"substrate": "YF3", "film": "TiSb2", "fit": 1}, "method": "One abrupt interface between two stoichiometric slabs in vacuum, at 0 K, with the film strained to the substrate. Indices are on the axes of each space group's standard setting. Each crystal was relaxed beforehand in r²SCAN+rVV10 in VASP. The learned potential PET-MAD ranked its faces and endings, and with D3 chose the arrangement, and but for magnetic metals and some other magnets set the film's thinning and inner displacements and each slab's far face, which DFT holds as they are. r²SCAN+rVV10 in our DFT code (PAW, 480 eV, dipole correction) relaxed up to 6 Å on each side of the interface, and the same atoms of each slab alone, for up to three pairs of endings. The values are those of the pair with the highest work of separation less the cost of its two cuts, which is the potential's less what the bare slabs gain in DFT. Band edges are those of the unstrained bulk crystals in HSE06, plus any spin–orbit shift from r²SCAN in VASP, lined up by the atoms' potentials in each slab's middle, and followed to the interface along any field there.", "check_against_measurements": {"summary": "The barriers were compared with published measurements on 249 pairs, whatever face was measured and with a pair's two barriers related by its measured gap, and were 0.45 eV off for electrons and 0.53 for holes (root mean square), with the largest misses on wide gaps. Their differences between two substrates under one metal beat predicting none, though for electrons only narrowly without the gaps of over 5 eV, but those between two metals on one substrate didn't: they were 0.44 eV off against 0.38, though 70% of those measured at 0.2 eV or more had the right sign. The works were compared with those of 62 pairs, mostly from liquid drops on ceramics or glass and then raised by 28% (the median by which the solid metals' calculated surface energies exceed their liquids' measured surface tensions), and were 0.76 J/m² too high on average, most of all on nitrides, SiC and diamond, and their differences were worse than predicting none (1.04 against 0.54 J/m²). The dipole is unchecked. Where two metals' barriers were calculated to differ by 0.65 eV or more, the measured difference was typically a third of that, so a ranking of metals is the calculation's, and may not hold in real contacts. The 25 electron barriers that were calculated at 0.6 eV or less, with 1.5 eV or more for holes, were 0.5 eV too low on average. About a fifth of the library was added after this comparison: most of its magnets, ordered alloys and semimetals, every crystal of over 24 atoms, and those with Pr, Nd or a noble gas. Eleven electron barriers with those metals, seven of them Cr's, were then 0.77 eV off, or 0.43 without Cr on BN, which was 2.2 eV too low. Three more were stopped unfinished.", "properties": {"electron barrier": {"bar": "missed, with an error in a change of substrate of 0.63 eV, against a bar of 0.40 and 1.31 for predicting no change", "least_change_taken_as_resolved": "0.65 eV"}, "hole barrier": {"bar": "missed, with an error in a change of substrate of 0.80 eV, against a bar of 0.40 and 1.71 for predicting no change", "least_change_taken_as_resolved": "0.8 eV"}}, "failed": {"a barrier's change between two metals on one substrate": "an error of 0.44 eV, against a bar of 0.40 and 0.38 for predicting no change", "work of separation": "an error in a change of 1.04 J/m², against a bar of 0.45 and 0.54 for predicting no change"}}, "known_limit": "Against measurements of liquid metals on crystals with a gap, this method's works of separation did worse than predicting no change. They are those of ideal, clean faces, and can be many times the measured ones, above all on diamond, SiC and nitrides.", "warnings": ["Nothing tests how far the two crystals would react in time, or whether this interface could be grown. Other faces, endings or oxygen contents can give very different values."], "substrate": {"formula": "YF3", "space_group": "Pnma", "lattice_lengths_A": [6.37, 6.835, 4.34], "face": "(010)", "cells_in_the_ending": 1, "outer_planes_before_relaxing": "F₂, Y₂F₂ at 1.3 Å, F₂ at 2.6 Å", "on_the_relaxed_bare_face": "each element's outermost atom lies at a depth of 0.0 Å for F and 1.3 Å for Y", "hse06_gap_eV": 10.31, "r2scan_rvv10_gap_without_spin_orbit_coupling_eV": 8.72, "spin_orbit_coupling_included": true, "bare_ionisation_energy_eV": 10.79, "bare_electron_affinity_eV": 0.48}, "film": {"formula": "TiSb2", "space_group": "I4/mcm", "lattice_lengths_A": [6.677, 6.677, 5.785], "face": "(101)", "cells_in_the_ending": 1, "outer_planes_before_relaxing": "Sb, Ti at 0.4 Å, Sb at 0.9 Å, Sb at 2.2 Å", "on_the_relaxed_bare_face": "each element's outermost atom lies at a depth of 0.0 Å for Sb and 0.7 Å for Ti", "note": "The lattice lengths are the unstrained crystal's, and the bare levels the strained film's.", "bare_work_function_eV": 4.52}, "fit": "2 cells of TiSb₂(101) on 2 of YF₃(010), with [010] along [100], in 55.3 Å² and 132 atoms; the film is strained by −1.8% and −4.6% in the plane and +2.9% along its normal", "values": {"electron_barrier_eV": 3.34, "hole_barrier_eV": 6.97, "work_of_separation_J_per_m2": 0.63, "shortest_distance_across_A": 2.13, "interface_dipole_eV": 0.7}, "standard_errors": {}, "definitions": {"electron_barrier_eV": "The substrate's conduction edge less the Fermi level.", "hole_barrier_eV": "The Fermi level less the substrate's valence edge.", "work_of_separation_J_per_m2": "The energy to part the interface into two relaxed slabs, with the film still strained.", "shortest_distance_across_A": "The shortest distance between an atom of the substrate and one of the film.", "interface_dipole_eV": "How far joining raises the film's levels against the substrate's, from where a common vacuum level puts them."}, "search": ["the learned potential PET-MAD, with D3's dispersion, relaxed 32 placings, and has a work of separation of 0.81 J/m² for this one", "YF₃ ends, before relaxing and in one cell of its face, in F₂, Y₂F₂ at 1.3 Å, F₂ at 2.6 Å", "TiSb₂ ends, before relaxing and in one cell of its face, in Sb, Ti at 0.4 Å, Sb at 0.9 Å, Sb at 2.2 Å"], "other_endings": [], "bonding": "shortest distance across 2.13 Å (Ti–F, the film's atom first); contacts within 1.17 times their covalent radii and 0.7 Å of both atoms' shortest: Ti–F 3.6 per nm² at 2.13–2.14 Å, Sb–Y 1.8 per nm² at 3.33 Å", "structure": {"cell_A": [[0.0, 6.37, 0.0], [-8.679, 0.0, 0.0], [0.0, 0.0, 48.0]], "symbols": "F F Y Y F F F F F F Y Y F F F F F F Y Y F F F F F F Y Y F F F F F F Y Y F F F F F F Y Y F F F F F F Y Y F F F F F F Y Y F F F F F F Y Y F F F F F F Y Y F F F F F F Y Y F F F F F F Y Y F F F F Sb Ti Sb Sb Ti Sb Sb Ti Sb Sb Ti Sb Sb Ti Sb Sb Ti Sb Sb Ti Sb Sb Ti Sb Sb Ti Sb Sb Ti Sb Sb Ti Sb Sb Ti Sb", "substrate_atoms": 96, "positions_from_the_learned_potential_A": [[-1.57, 4.19, 7.13], [-0.6, 1.01, 7.13], [-0.34, 5.56, 8.39], [-1.83, 2.38, 8.4], [-3.89, 3.32, 8.35], [-2.61, 0.13, 8.35], [-0.55, 1.05, 9.71], [-1.62, 4.24, 9.71], [-3.82, 5.33, 10.55], [-2.69, 2.14, 10.55], [-4.07, 0.84, 11.84], [-2.45, 4.02, 11.84], [-0.37, 3.05, 11.85], [-1.8, 6.23, 11.85], [-2.68, 2.13, 13.13], [-3.83, 5.31, 13.13], [-1.66, 4.24, 13.99], [-0.51, 1.06, 13.99], [-0.27, 5.54, 15.27], [-1.9, 2.35, 15.27], [-3.97, 3.32, 15.27], [-2.54, 0.13, 15.27], [-0.51, 1.06, 16.54], [-1.66, 4.24, 16.54], [-3.83, 5.31, 17.41], [-2.68, 2.13, 17.41], [-4.07, 0.83, 18.68], [-2.44, 4.02, 18.68], [-0.37, 3.05, 18.68], [-1.8, 6.24, 18.68], [-2.68, 2.13, 19.96], [-3.83, 5.31, 19.96], [-1.66, 4.24, 20.82], [-0.51, 1.06, 20.82], [-0.26, 5.53, 22.06], [-1.91, 2.34, 22.07], [-3.98, 3.31, 22.12], [-2.55, 0.13, 22.14], [-0.52, 1.07, 23.38], [-1.65, 4.25, 23.38], [-3.86, 5.28, 24.34], [-2.74, 2.17, 24.24], [-4.03, 0.86, 25.55], [-2.38, 4.03, 25.48], [-0.38, 3.04, 25.52], [-1.82, 6.32, 25.47], [-2.75, 2.29, 26.77], [-3.52, 5.31, 26.96], [-5.91, 4.19, 7.13], [-4.94, 1.01, 7.13], [-4.68, 5.56, 8.39], [-6.17, 2.38, 8.4], [-8.23, 3.32, 8.35], [-6.95, 0.13, 8.35], [-4.89, 1.05, 9.71], [-5.96, 4.24, 9.71], [-8.16, 5.33, 10.55], [-7.03, 2.14, 10.55], [-8.41, 0.84, 11.84], [-6.79, 4.02, 11.84], [-4.71, 3.05, 11.85], [-6.14, 6.23, 11.85], [-7.02, 2.13, 13.13], [-8.17, 5.31, 13.13], [-6.0, 4.24, 13.99], [-4.85, 1.06, 13.99], [-4.61, 5.54, 15.27], [-6.24, 2.35, 15.27], [-8.31, 3.32, 15.27], [-6.88, 0.13, 15.27], [-4.85, 1.06, 16.54], [-6.0, 4.24, 16.54], [-8.17, 5.31, 17.41], [-7.02, 2.13, 17.41], [-8.41, 0.83, 18.68], [-6.78, 4.02, 18.68], [-4.71, 3.05, 18.68], [-6.14, 6.24, 18.68], [-7.02, 2.13, 19.96], [-8.17, 5.31, 19.96], [-6.0, 4.24, 20.82], [-4.85, 1.06, 20.82], [-4.61, 5.52, 22.09], [-6.25, 2.34, 22.09], [-8.31, 3.31, 22.13], [-6.86, 0.13, 22.12], [-4.85, 1.03, 23.43], [-6.0, 4.21, 23.42], [-8.12, 5.33, 24.2], [-7.01, 2.09, 24.31], [-8.43, 0.8, 25.5], [-6.85, 4.02, 25.54], [-4.85, 3.0, 25.67], [-6.06, 6.22, 25.69], [-7.25, 2.08, 26.97], [-8.27, 5.31, 26.67], [-1.85, 6.27, 40.87], [-8.42, 1.77, 40.15], [-2.17, 3.07, 40.07], [-3.86, 1.11, 38.61], [-6.48, 2.12, 38.04], [-0.39, 1.07, 37.51], [-1.97, 3.05, 36.26], [-4.59, 2.05, 35.76], [-2.85, 6.25, 35.32], [-0.08, 1.12, 33.99], [-2.7, 2.12, 33.52], [-5.33, 1.12, 33.1], [-2.49, 6.25, 31.75], [-0.75, 2.04, 31.35], [-3.4, 3.02, 30.72], [-5.01, 1.11, 29.37], [-7.67, 2.09, 29.01], [-1.39, 0.88, 28.79], [-6.19, 3.08, 40.87], [-4.08, 4.95, 40.15], [-6.51, 6.26, 40.07], [-8.2, 4.3, 38.61], [-2.14, 5.3, 38.04], [-4.73, 4.26, 37.51], [-6.31, 6.24, 36.26], [-0.25, 5.24, 35.76], [-7.19, 3.06, 35.32], [-4.42, 4.31, 33.99], [-7.05, 5.3, 33.5], [-0.99, 4.3, 33.1], [-6.84, 3.06, 31.74], [-5.08, 5.26, 31.37], [-7.72, 6.14, 30.64], [-0.83, 4.12, 29.36], [-3.38, 5.32, 29.04], [-5.97, 4.31, 28.89]], "relaxed_positions_A": [[-1.57, 4.19, 7.13], [-0.6, 1.01, 7.13], [-0.34, 5.56, 8.39], [-1.83, 2.38, 8.4], [-3.89, 3.32, 8.35], [-2.61, 0.13, 8.35], [-0.55, 1.05, 9.71], [-1.62, 4.24, 9.71], [-3.82, 5.33, 10.55], [-2.69, 2.14, 10.55], [-4.07, 0.84, 11.84], [-2.45, 4.02, 11.84], [-0.37, 3.05, 11.85], [-1.8, 6.23, 11.85], [-2.68, 2.13, 13.13], [-3.83, 5.31, 13.13], [-1.66, 4.24, 13.99], [-0.51, 1.06, 13.99], [-0.27, 5.54, 15.27], [-1.9, 2.35, 15.27], [-3.97, 3.32, 15.27], [-2.54, 0.13, 15.27], [-0.51, 1.06, 16.54], [-1.66, 4.24, 16.54], [-3.83, 5.31, 17.41], [-2.68, 2.13, 17.41], [-4.07, 0.83, 18.68], [-2.44, 4.02, 18.68], [-0.37, 3.05, 18.68], [-1.8, 6.24, 18.68], [-2.68, 2.13, 19.96], [-3.83, 5.31, 19.96], [-1.66, 4.24, 20.82], [-0.51, 1.06, 20.82], [-0.27, 5.55, 22.08], [-1.9, 2.35, 22.09], [-3.97, 3.32, 22.09], [-2.56, 0.14, 22.11], [-0.52, 1.07, 23.37], [-1.66, 4.26, 23.36], [-3.86, 5.28, 24.32], [-2.75, 2.19, 24.21], [-4.04, 0.85, 25.56], [-2.38, 4.03, 25.49], [-0.4, 3.01, 25.47], [-1.83, 6.33, 25.4], [-2.77, 2.28, 26.73], [-3.49, 5.33, 26.94], [-5.91, 4.19, 7.13], [-4.94, 1.01, 7.13], [-4.68, 5.56, 8.39], [-6.17, 2.38, 8.4], [-8.23, 3.32, 8.35], [-6.95, 0.13, 8.35], [-4.89, 1.05, 9.71], [-5.96, 4.24, 9.71], [-8.16, 5.33, 10.55], [-7.03, 2.14, 10.55], [-8.41, 0.84, 11.84], [-6.79, 4.02, 11.84], [-4.71, 3.05, 11.85], [-6.14, 6.23, 11.85], [-7.02, 2.13, 13.13], [-8.17, 5.31, 13.13], [-6.0, 4.24, 13.99], [-4.85, 1.06, 13.99], [-4.61, 5.54, 15.27], [-6.24, 2.35, 15.27], [-8.31, 3.32, 15.27], [-6.88, 0.13, 15.27], [-4.85, 1.06, 16.54], [-6.0, 4.24, 16.54], [-8.17, 5.31, 17.41], [-7.02, 2.13, 17.41], [-8.41, 0.83, 18.68], [-6.78, 4.02, 18.68], [-4.71, 3.05, 18.68], [-6.14, 6.24, 18.68], [-7.02, 2.13, 19.96], [-8.17, 5.31, 19.96], [-6.0, 4.24, 20.82], [-4.85, 1.06, 20.82], [-4.62, 5.53, 22.12], [-6.24, 2.35, 22.12], [-8.31, 3.32, 22.1], [-6.87, 0.14, 22.08], [-4.86, 1.03, 23.41], [-5.99, 4.22, 23.4], [-8.11, 5.33, 24.16], [-7.03, 2.1, 24.28], [-8.42, 0.79, 25.52], [-6.85, 4.0, 25.55], [-4.85, 3.0, 25.59], [-6.09, 6.22, 25.64], [-7.2, 2.09, 26.91], [-8.36, 5.25, 26.6], [-1.8, 6.24, 40.87], [-8.38, 1.74, 40.15], [-2.13, 3.05, 40.07], [-3.82, 1.09, 38.6], [-6.44, 2.09, 38.04], [-0.35, 1.05, 37.51], [-1.92, 3.03, 36.25], [-4.55, 2.02, 35.76], [-2.81, 6.22, 35.32], [-0.04, 1.1, 33.98], [-2.67, 2.11, 33.54], [-5.3, 1.1, 33.1], [-2.48, 6.24, 31.73], [-0.75, 2.01, 31.34], [-3.38, 3.03, 30.73], [-4.99, 1.12, 29.36], [-7.61, 2.13, 29.0], [-1.3, 0.94, 28.68], [-6.14, 3.06, 40.87], [-4.04, 4.92, 40.15], [-6.47, 6.23, 40.07], [-8.16, 4.27, 38.6], [-2.1, 5.27, 38.04], [-4.69, 4.23, 37.51], [-6.26, 6.21, 36.25], [-0.21, 5.21, 35.76], [-7.15, 3.04, 35.32], [-4.38, 4.28, 33.98], [-7.02, 5.28, 33.52], [-0.97, 4.29, 33.11], [-6.83, 3.03, 31.73], [-5.09, 5.22, 31.33], [-7.71, 6.16, 30.61], [-0.79, 4.13, 29.36], [-3.33, 5.36, 29.06], [-5.93, 4.38, 28.73]], "largest_force_eV_per_A": 0.029}, "run_times": ["structure search with the learned potential PET-MAD and D3 (132 atoms): 268 s on 16 vCPUs (AMD EPYC).", "r²SCAN+rVV10 potentials and edges of a bulk crystal in our DFT code (16 atoms): 5 s on 16 vCPUs (AMD EPYC).", "HSE06 band edges of a bulk crystal in our DFT code (16 atoms): 9 s on 16 vCPUs (Intel Xeon).", "r²SCAN+rVV10 relaxation of a slab in our DFT code, 3 runs (36 to 132 atoms): 64 to 586 s each on 16 vCPUs (Intel Xeon).", "r²SCAN+rVV10 single point of a slab in our DFT code, 3 runs (36 to 132 atoms): 50 to 413 s each on 16 vCPUs (Intel Xeon)."]}